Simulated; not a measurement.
{"property": "nucleation of a metal on a surface: a small cluster, flat against heaped", "metal": "Au", "atoms": 2, "substrate": "bare β-Mo₂N(001)", "series": ["Au clusters on bare β-Mo₂N(001), by the number of atoms", "Clusters of 2 atoms on bare β-Mo₂N(001), by the metal", "Clusters of 2 Au atoms, by the substrate"], "slab": "The slab was cut from the bulk crystal, with 4 atomic layers. The lowest 2 are held at the bulk's places. Its cell has 96 atoms. In r²SCAN+rVV10 this slab is slightly lower with weak magnetic moments, which may be an artefact of the functional.", "method": "Plane-wave PAW DFT, with a dipole correction, a 3×3 k-mesh and 0.15 eV of Gaussian smearing, from which the energies are extrapolated to none. PBEsol (cutoff 510 eV) chose the structures. r²SCAN+rVV10 (510 eV) and RPBE (510 eV) relaxed those again wherever they give a value, with no wider search. All are on r²SCAN+rVV10's lattice. In the DFT code each final energy had a search for lower electronic states with collinear spins, which doesn't try every magnetic order. There is no spin–orbit, zero-point or thermal term, and no vibrations were calculated. The free atom is in each method's lowest state, which needn't be the real atom's.", "search": "The learned potentials PET-MAD-S v1.6.0 and PET-OMat-S v1.0.0 (with D3) and a third one relaxed 342 random, grown and altered starts, and any that split or came within 4.3 Å of its periodic image was dropped. PBEsol at 450 eV on a 2×2 k-mesh shifted off Γ began to relax 3 of their low structures, and went on with 3, of which 1 had the full settings. A potential also chose some of the relaxations' steps, but every structure here ends on DFT's own forces (at most 0.06 eV/Å, or 0.08 in the other relaxed methods).", "definitions": "A cluster is heaped if an atom sits on top of others, or stands over 1.2 Å above one and clearly further from the slab, so an upright one counts. Any other is called flat, and can be tilted, puckered or even three-dimensional. Either may be a saddle. One under which a bond of the slab has parted counts apart, as reacted. Reactions, alloying and defects weren't searched for. But for their difference, the energies are of the lower of flat and heaped, and a positive binding is a gain.", "known_errors": "This method missed our own marks against measurements. In r²SCAN+rVV10, dimers' binding on metals had a median error of 47% (0.09 eV; always guessing the measured median gives 34%), too strong in 6 of 14, with the right sign in 10 of 11 changes over 0.1 eV. Lone atoms' binding, nearly all on metals, had a median error of 26% (0.53 eV; always guessing the measured median gives 15%), too strong in 21 of 26, with the right sign in 48 of 62 changes over 0.1 eV. Whether the flat cluster of six is the lower gave the observed wetting in 50 of 59 pairs, and wrongly said 'wets' in 9 and 'does not wet' in 0, while guessing that metals alone are wetted gets 50. No nitride, silica or passivated face was among these. A search of twice the effort from another seed, on 25 random pairs of this sort, ended over 0.1 eV lower for 8 of 129 structures and as much higher for 1 (by at most 1.2 eV, or 11% of that one's binding against free atoms). It found 6 forms that the first hadn't, and missed 3. With a denser mesh (and a metal one layer thicker) or a wider sheet, the binding per atom of 12 clusters of four against free atoms moved by at most 0.09 eV (2%). Heaped less flat moved by at most 0.11 eV (10% of its mean size), but for one case whose new search missed the lowest heap, by 2.0 eV.", "doubts": ["Some of these results are doubtful; see the notes after them."], "energies_eV": {"binding per atom, against lone adatoms": {"PBEsol": -0.9, "r²SCAN+rVV10": -0.88, "RPBE": -0.6}, "binding of the last atom, against a lone adatom": {"PBEsol": -1.8, "r²SCAN+rVV10": -1.76, "RPBE": -1.2}, "energy per atom over the bulk metal": {"PBEsol": 0.66, "r²SCAN+rVV10": 0.72, "RPBE": 0.15}, "binding per atom, against free atoms": {"PBEsol": 3.07, "r²SCAN+rVV10": 3.1, "RPBE": 2.31}}, "agreement_on_the_sign": {"binding per atom, against lone adatoms": "all 3 methods agree"}, "forms_not_found": {"flat": "Of the flat structures that PBEsol followed, 1 fell apart."}, "structures_in_PBEsol": {"surface_cell_ang": [[12.01, 0.0], [0.0, 12.01]], "heaped": {"shape": "a line", "raised_atoms": 1, "distances_between_neighbours_ang": [2.52], "each_atom's_nearest_in_the_slab_ang": ["Mo 2.77, Mo 2.78, Mo 2.83, Mo 2.84", "Mo 4.54"], "heights_over_the_clean_slab's_highest_atom_but_H_ang": [1.56, 4.01], "largest_move_of_a_slab_atom_but_H_ang": 0.04, "bader_charge_e": -0.73, "atoms'_Hirshfeld_moments_muB": [0.0, 0.0], "moment_of_the_cell_muB": 0.0, "work_function_eV": 4.51, "binding_within_the_cluster_lifted_off_and_frozen_eV": 2.6, "binding_of_that_frozen_cluster_to_the_slab_eV": 3.55, "distance_to_its_periodic_image_ang": 11.8, "atoms_from_its_middle_ang": ["Au 0.16 -0.25 -1.22", "Au -0.16 0.25 1.22"], "nearest_slab_atoms_ang": ["Mo -1.32 1.22 -3.05", "Mo 1.64 -1.73 -3.05", "Mo 1.65 1.23 -3.13", "Mo -1.32 -1.74 -3.13"]}}, "lone_adatom": {"binding_against_the_free_atom_eV": {"PBEsol": 3.97, "r²SCAN+rVV10": 3.98, "RPBE": 2.91}, "in_PBEsol": {"each_atom's_nearest_in_the_slab_ang": ["Mo 2.79, Mo 2.79, Mo 2.83, Mo 2.83"], "heights_over_the_clean_slab's_highest_atom_but_H_ang": [1.56], "largest_move_of_a_slab_atom_but_H_ang": 0.05, "bader_charge_e": -0.57, "atoms'_Hirshfeld_moments_muB": [0.0], "moment_of_the_cell_muB": 0.0, "work_function_eV": 4.09}}, "free_atom's_unpaired_electrons": {"PBEsol": 1.0, "r²SCAN+rVV10": 1.0, "RPBE": 1.0}, "bulk_metal_cohesive_energy_eV": {"PBEsol": 3.73, "r²SCAN+rVV10": 3.82, "RPBE": 2.46}, "clean_slab_in_PBEsol": {"work_function_eV": 3.91}, "notes_on_the_results": {"doubts": ["The clean slab is magnetic in r²SCAN+rVV10, which may be an artefact, and the energies there include whatever of that magnetism the metal quenches."]}, "run_times": ["relaxations with a learned potential, and not DFT, 3 runs (97 to 98 atoms): 6 to 15 s each on one shared H100.", "search for a cluster's structures on the learned potential PET-MAD-S v1.6.0, 2 runs (97 to 98 atoms): 382 to 478 s each on 8 vCPUs (AMD EPYC).", "search for a cluster's structures on the learned potential PET-OMat-S v1.0.0, 2 runs (97 to 98 atoms): 135 to 618 s each on 8 vCPUs (AMD EPYC).", "PBEsol points of a first look at a cluster (first steps chosen on PET-OMat-S v1.0.0, corrected to them), in the DFT code, 4 runs (97 to 98 atoms): 88 to 281 s each on 8 vCPUs (AMD EPYC, Intel Xeon).", "PBEsol points that relax a cluster (first steps chosen on PET-OMat-S v1.0.0, corrected to them), in the DFT code, 3 runs (98 atoms): 162 to 765 s each on 8 vCPUs (AMD EPYC, AMD EPYC 9755).", "PBEsol points that relax a cluster, with the search for lower states (first steps chosen on PET-OMat-S v1.0.0, corrected to them), in the DFT code, 2 runs (97 to 98 atoms): 392 to 865 s each on 32 vCPUs (AMD EPYC, Intel Xeon).", "r²SCAN+rVV10 points that relax a cluster, with the search for lower states (first steps chosen on PET-OMat-S v1.0.0, corrected to them), in the DFT code, 2 runs (97 to 98 atoms): 718 to 1,007 s each on 32 vCPUs (AMD EPYC, AMD EPYC 9755).", "RPBE points that relax a cluster, with the search for lower states (first steps chosen on PET-OMat-S v1.0.0, corrected to them), in the DFT code, 2 runs (97 to 98 atoms): 491 to 799 s each on 32 vCPUs (AMD EPYC).", "PBEsol single points of a cluster lifted off its slab, with the search for lower states, in the DFT code (2 atoms): 13 s on 8 vCPUs (AMD EPYC).", "r²SCAN+rVV10 relaxation of a clean slab (96 atoms): 4,029 s on 16 vCPUs (AMD EPYC).", "PBEsol relaxation of a clean slab, 2 runs (96 atoms): 168 to 531 s each on 16 vCPUs (AMD EPYC).", "test of whether clusters break a slab's bonds, on the learned potential PET-MAD-S v1.6.0 (100 atoms): 122 s on 4 vCPUs (Intel Xeon).", "test of whether clusters break a slab's bonds, on the learned potential PET-OMat-S v1.0.0 (100 atoms): 84 s on 4 vCPUs (Intel Xeon).", "drawing of a cluster's random starts, 14 runs (97 to 102 atoms): 2 to 4 s each on 4 vCPUs (AMD EPYC, Intel Xeon).", "PBEsol points of a first look at a cluster, in the DFT code (97 atoms): 106 s on 8 vCPUs (AMD EPYC 9755).", "PBEsol points of a first look at a cluster (first steps chosen on PET-MAD-S v1.6.0, corrected to them), in the DFT code (97 atoms): 427 s on 8 vCPUs (Intel Xeon).", "RPBE relaxation of a clean slab, 2 runs (96 atoms): 236 to 641 s each on 16 vCPUs (AMD EPYC).", "PBEsol single point of a clean slab, with the search for lower states, in the DFT code (96 atoms): 425 s on 16 vCPUs (AMD EPYC).", "PBEsol states of a free atom in the DFT code (1 atoms): 11 s on 8 vCPUs (AMD EPYC).", "PBEsol relaxation of a bulk metal in the DFT code (1 atoms): 8 s on 8 vCPUs (AMD EPYC).", "r²SCAN+rVV10 single point of a clean slab, with the search for lower states, in the DFT code (96 atoms): 1,066 s on 16 vCPUs (AMD EPYC).", "r²SCAN+rVV10 states of a free atom in the DFT code (1 atoms): 33 s on 8 vCPUs (AMD EPYC).", "r²SCAN+rVV10 relaxation of a bulk metal in the DFT code (1 atoms): 11 s on 8 vCPUs (AMD EPYC).", "RPBE single point of a clean slab, with the search for lower states, in the DFT code (96 atoms): 553 s on 16 vCPUs (AMD EPYC).", "RPBE states of a free atom in the DFT code (1 atoms): 12 s on 8 vCPUs (AMD EPYC).", "RPBE relaxation of a bulk metal in the DFT code (1 atoms): 10 s on 8 vCPUs (AMD EPYC)."]}